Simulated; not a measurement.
{"material": "Cmcm Gd₃NbO₇(010) on R-3m KPrO₂(10-14)", "family": "junctions of semiconductors and insulators", "design": {"substrate": "KPrO2", "film": "Gd3NbO7", "fit": 1}, "method": "One abrupt interface between two stoichiometric slabs in vacuum, at 0 K, with the film strained to the substrate. Indices are on the axes of each space group's standard setting. Each crystal was relaxed beforehand in r²SCAN+rVV10 in VASP. The learned potential PET-MAD ranked its faces and endings, and with D3 chose the arrangement, and but for magnetic metals and some other magnets set the film's thinning and inner displacements and each slab's far face, which DFT holds as they are. r²SCAN+rVV10 in our DFT code (PAW, 480 eV, dipole correction) relaxed up to 6 Å on each side of the interface, and the same atoms of each slab alone, for up to three pairs of endings. The values are those of the pair with the highest work of separation less the cost of its two cuts, which is the potential's less what the bare slabs gain in DFT. Band edges are those of the unstrained bulk crystals in HSE06, plus any spin–orbit shift from r²SCAN in VASP, lined up by the atoms' potentials in each slab's middle, and followed to the interface along any field there.", "check_against_measurements": {"summary": "The valence offsets were compared with published measurements on 103 pairs, whatever face was measured, and the conduction offsets on 40, many of them derived from measured gaps. They were 0.91 and 0.93 eV off (root mean square). Half of the valence offsets were within 0.38 eV, but 19 missed by over 1 eV, and the worst by 3.9 eV. Sorted afterwards, those with a face that is said to be made neutral by a partly filled plane, or with a warning of a field, did no better than predicting no change, and those with a gap of over 6 eV were about 1.2 eV off. The work and the dipole are unchecked. About a fifth of the library was added after this comparison: most of its magnets, ordered alloys and semimetals, every crystal of over 24 atoms, and those with Pr, Nd or a noble gas.", "properties": {"valence offset": {"bar": "missed, with a mean error in a change of 0.92 eV, against a bar of 0.35 and 1.76 for predicting no change", "least_change_taken_as_resolved": "0.95 eV"}, "conduction offset": {"bar": "missed, with a mean error in a change of 0.70 eV, against a bar of 0.35 and 1.42 for predicting no change", "least_change_taken_as_resolved": "0.95 eV"}}}, "known_limit": "Where our DFT code holds a lanthanide's 4f shell in the core, it uses pslibrary's PAW files with an added f projector. That projector was set by agreement with VASP, so a repeat in VASP isn't wholly independent.", "warnings": ["The 4f electrons of Pr and Gd are held in the core, as for a trivalent atom, by pslibrary's PAW files with an added f projector that was set by agreement with VASP.", "In real KPrO₂, 4f levels can lie inside this gap, which may then be narrower by over 1 eV, with a higher valence edge, and neither code has them.", "Nothing tests how far the two crystals would react in time, or whether this interface could be grown. Other faces, endings or oxygen contents can give very different values."], "caution": "Some of these results are doubtful; see the notes after them.", "substrate": {"formula": "KPrO2", "space_group": "R-3m", "lattice_lengths_A": [3.647, 3.647, 18.618], "face": "(10-14)", "cells_in_the_ending": 1, "outer_planes_before_relaxing": "KPrO, O at 0.4 Å, KPrO at 2.7 Å, O at 3.0 Å", "on_the_relaxed_bare_face": "each element's outermost atom lies at a depth of 0.0 Å for K, 0.1 Å for O and 0.2 Å for Pr", "hse06_gap_eV": 5.02, "r2scan_rvv10_gap_without_spin_orbit_coupling_eV": 4.01, "spin_orbit_coupling_included": true, "bare_ionisation_energy_eV": 4.92, "bare_electron_affinity_eV": -0.1}, "film": {"formula": "Gd3NbO7", "space_group": "Cmcm", "lattice_lengths_A": [7.429, 10.543, 7.512], "face": "(010)", "cells_in_the_ending": 1, "outer_planes_before_relaxing": "O, Gd₂ at 1.4 Å, O₅ at 2.5 Å (the cut goes through a plane of O₆, and leaves it partly filled, with O)", "on_the_relaxed_bare_face": "each element's outermost atom lies at a depth of 0.0 Å for O, 1.3 Å for Gd and 3.6 Å for Nb", "note": "The lattice lengths are the unstrained crystal's, and the bare levels the strained film's.", "hse06_gap_eV": 4.26, "r2scan_rvv10_gap_without_spin_orbit_coupling_eV": 3.24, "spin_orbit_coupling_included": true, "bare_ionisation_energy_eV": 6.95, "bare_electron_affinity_eV": 2.69}, "fit": "1 cell of Gd₃NbO₇(010) on 2 of KPrO₂(10-14), with [100] along [1-210], in 54.7 Å² and 144 atoms; the film is strained by −0.2% and −1.8% in the plane and +0.7% along its normal", "values": {"valence_offset_eV": -0.14, "conduction_offset_eV": -0.91, "work_of_separation_J_per_m2": 1.12, "shortest_distance_across_A": 2.23, "interface_dipole_eV": 1.89, "alignment": "between types I and II, as the two valence edges are nearly level"}, "standard_errors": {}, "definitions": {"valence_offset_eV": "The film's valence edge less the substrate's.", "conduction_offset_eV": "The film's conduction edge less the substrate's.", "work_of_separation_J_per_m2": "The energy to part the interface into two relaxed slabs, with the film still strained.", "shortest_distance_across_A": "The shortest distance between an atom of the substrate and one of the film.", "interface_dipole_eV": "How far joining raises the film's levels against the substrate's, from where a common vacuum level puts them."}, "search": ["the learned potential PET-MAD, with D3's dispersion, relaxed 32 placings, and has a work of separation of 1.16 J/m² for this one", "KPrO₂ ends, before relaxing and in one cell of its face, in KPrO, O at 0.4 Å, KPrO at 2.7 Å, O at 3.0 Å", "Gd₃NbO₇ ends, before relaxing and in one cell of its face, in O, Gd₂ at 1.4 Å, O₅ at 2.5 Å (the cut goes through a plane of O₆, and leaves it partly filled, with O)", "the potential has no spin, and was given La in place of Pr and Y in place of Gd"], "other_endings": [], "bonding": "shortest distance across 2.23 Å (O–Pr, the film's atom first); contacts within 1.17 times their covalent radii and 0.7 Å of both atoms' shortest: O–Pr 1.8 per nm² at 2.23 Å, Gd–O 3.7 per nm² at 2.24 Å, O–K 9.1 per nm² at 2.58–3.13 Å", "structure": {"cell_A": [[7.294, 0.0, 0.0], [0.0, 7.5, 0.0], [0.0, 0.0, 53.76]], "symbols": "O K Pr O O K Pr O O K Pr O O K Pr O O K Pr O O K Pr O O K Pr O O K Pr O O K Pr O O K Pr O O K Pr O O K Pr O O K Pr O O K Pr O O Gd Gd O O O O O O Gd Gd Nb Nb O O O O O O O Gd Gd Gd Gd O O O O O O O Gd Gd Nb Nb O O O O O O O Gd Gd Gd Gd O O O O O O O Gd Gd Nb Nb O O O O O O O Gd Gd Gd Gd O O O O O O O Gd Gd Nb Nb O O O O O O Gd Gd O", "substrate_atoms": 56, "positions_from_the_learned_potential_A": [[1.82, 6.49, 6.74], [3.65, 4.32, 6.63], [3.64, 0.46, 6.81], [1.82, 2.13, 7.0], [3.65, 0.75, 9.16], [1.83, 6.09, 9.42], [1.82, 2.38, 9.36], [3.65, 3.95, 9.61], [1.82, 2.56, 11.86], [3.65, 0.41, 12.05], [3.65, 4.16, 12.05], [1.82, 5.75, 12.24], [3.65, 4.33, 14.47], [1.82, 2.18, 14.66], [1.82, 5.93, 14.66], [3.65, 0.03, 14.85], [1.82, 6.11, 17.09], [3.65, 3.95, 17.28], [3.65, 0.2, 17.28], [1.82, 1.8, 17.46], [3.65, 0.39, 19.71], [1.85, 5.8, 19.91], [1.79, 1.95, 19.99], [3.64, 3.65, 20.21], [1.78, 2.32, 22.32], [0.12, 1.26, 24.62], [0.0, 4.06, 22.47], [2.03, 5.31, 23.33], [5.47, 6.49, 6.74], [0.0, 4.32, 6.63], [7.29, 0.46, 6.81], [5.47, 2.13, 7.0], [0.0, 0.75, 9.16], [5.47, 6.09, 9.42], [5.47, 2.38, 9.36], [7.29, 3.95, 9.61], [5.47, 2.56, 11.86], [7.29, 0.41, 12.05], [7.29, 4.16, 12.05], [5.47, 5.75, 12.24], [7.29, 4.33, 14.47], [5.47, 2.18, 14.66], [5.47, 5.93, 14.66], [7.29, 0.03, 14.85], [5.47, 6.11, 17.09], [7.29, 3.95, 17.28], [7.29, 0.2, 17.28], [5.47, 1.8, 17.46], [0.0, 0.37, 19.65], [5.45, 5.8, 19.92], [5.5, 1.96, 19.98], [0.0, 3.64, 20.03], [5.52, 2.33, 22.3], [3.72, 0.03, 23.16], [3.65, 3.73, 22.56], [5.28, 5.3, 23.27], [3.5, 1.23, 47.13], [1.91, 1.23, 45.81], [5.09, 1.23, 45.82], [7.14, 1.23, 45.03], [1.93, 6.71, 44.8], [1.93, 3.25, 44.81], [5.07, 6.71, 44.81], [5.07, 3.25, 44.81], [3.5, 1.23, 44.2], [7.14, 2.99, 43.52], [7.14, 6.97, 43.52], [3.5, 3.18, 43.66], [3.5, 6.79, 43.65], [3.5, 4.98, 42.86], [4.93, 7.08, 42.23], [4.93, 2.88, 42.24], [2.09, 7.08, 42.23], [2.08, 2.88, 42.23], [7.15, 4.98, 42.44], [7.15, 1.23, 42.19], [5.2, 4.98, 41.16], [1.81, 4.98, 41.16], [5.41, 1.23, 40.79], [1.6, 1.23, 40.79], [3.5, 4.98, 39.77], [3.5, 1.23, 39.7], [5.71, 6.61, 39.64], [5.71, 3.35, 39.64], [1.3, 6.61, 39.64], [1.3, 3.35, 39.64], [7.15, 1.23, 39.05], [3.5, 3.11, 38.33], [3.51, 6.86, 38.33], [7.15, 3.11, 38.33], [7.15, 6.86, 38.33], [7.15, 4.98, 37.62], [1.3, 7.1, 37.02], [1.3, 2.86, 37.02], [5.71, 7.1, 37.02], [5.71, 2.86, 37.02], [3.5, 4.98, 36.97], [3.5, 1.23, 36.9], [1.55, 4.98, 35.87], [5.46, 4.98, 35.87], [1.81, 1.23, 35.49], [5.2, 1.23, 35.49], [7.15, 4.98, 34.46], [7.15, 1.23, 34.39], [2.06, 6.61, 34.34], [2.06, 3.35, 34.34], [4.95, 6.61, 34.34], [4.95, 3.35, 34.34], [3.5, 1.23, 33.74], [7.15, 3.11, 33.03], [7.15, 6.86, 33.03], [3.5, 3.11, 33.03], [3.5, 6.86, 33.02], [3.5, 4.98, 32.31], [4.95, 7.1, 31.71], [4.95, 2.86, 31.71], [2.06, 7.1, 31.71], [2.06, 2.86, 31.71], [7.15, 4.98, 31.66], [7.15, 1.23, 31.59], [5.25, 4.95, 30.56], [1.78, 4.98, 30.63], [5.46, 1.24, 30.2], [1.55, 1.25, 30.22], [3.48, 4.92, 29.22], [3.5, 1.22, 28.95], [5.67, 6.61, 28.96], [5.68, 3.3, 29.13], [1.35, 6.63, 29.09], [1.1, 3.37, 29.26], [7.17, 1.21, 28.49], [3.71, 3.18, 27.85], [3.33, 6.7, 27.96], [7.24, 3.07, 27.73], [7.15, 6.92, 27.68], [7.21, 4.98, 27.21], [1.51, 7.01, 26.48], [1.58, 2.88, 26.69], [5.96, 7.08, 26.2], [5.6, 2.88, 26.59], [3.63, 4.99, 26.43], [1.64, 4.97, 25.49], [5.59, 4.96, 25.45], [7.28, 3.9, 24.65]], "relaxed_positions_A": [[1.82, 6.49, 6.74], [3.65, 4.32, 6.63], [3.64, 0.46, 6.81], [1.82, 2.13, 7.0], [3.65, 0.75, 9.16], [1.83, 6.09, 9.42], [1.82, 2.38, 9.36], [3.65, 3.95, 9.61], [1.82, 2.56, 11.86], [3.65, 0.41, 12.05], [3.65, 4.16, 12.05], [1.82, 5.75, 12.24], [3.65, 4.33, 14.47], [1.82, 2.18, 14.66], [1.82, 5.93, 14.66], [3.65, 0.03, 14.85], [1.82, 6.11, 17.09], [3.65, 3.95, 17.28], [3.65, 0.2, 17.28], [1.82, 1.8, 17.46], [3.64, 0.36, 19.72], [1.81, 5.78, 19.87], [1.78, 1.92, 19.94], [3.63, 3.64, 20.13], [1.79, 2.28, 22.3], [0.02, 1.19, 24.57], [-0.02, 3.94, 22.42], [1.96, 5.26, 23.21], [5.47, 6.49, 6.74], [0.0, 4.32, 6.63], [7.29, 0.46, 6.81], [5.47, 2.13, 7.0], [0.0, 0.75, 9.16], [5.47, 6.09, 9.42], [5.47, 2.38, 9.36], [7.29, 3.95, 9.61], [5.47, 2.56, 11.86], [7.29, 0.41, 12.05], [7.29, 4.16, 12.05], [5.47, 5.75, 12.24], [7.29, 4.33, 14.47], [5.47, 2.18, 14.66], [5.47, 5.93, 14.66], [7.29, 0.03, 14.85], [5.47, 6.11, 17.09], [7.29, 3.95, 17.28], [7.29, 0.2, 17.28], [5.47, 1.8, 17.46], [-0.01, 0.36, 19.66], [5.47, 5.78, 19.88], [5.5, 1.92, 19.94], [-0.01, 3.59, 20.01], [5.47, 2.28, 22.29], [3.65, 0.01, 22.97], [3.63, 3.72, 22.41], [5.29, 5.27, 23.21], [3.64, 1.17, 47.19], [2.05, 1.18, 45.87], [5.23, 1.17, 45.88], [7.29, 1.18, 45.09], [2.07, 6.66, 44.86], [2.08, 3.2, 44.87], [5.22, 6.66, 44.87], [5.22, 3.19, 44.87], [3.64, 1.18, 44.25], [7.29, 2.93, 43.57], [7.28, 6.92, 43.58], [3.65, 3.12, 43.71], [3.64, 6.73, 43.71], [3.65, 4.93, 42.92], [5.07, 7.03, 42.29], [5.08, 2.82, 42.3], [2.23, 7.03, 42.29], [2.22, 2.82, 42.29], [7.29, 4.93, 42.5], [7.3, 1.17, 42.25], [5.34, 4.93, 41.22], [1.96, 4.93, 41.22], [5.56, 1.18, 40.85], [1.74, 1.18, 40.85], [3.65, 4.93, 39.83], [3.65, 1.18, 39.76], [5.85, 6.55, 39.7], [5.85, 3.3, 39.7], [1.44, 6.55, 39.7], [1.44, 3.3, 39.7], [7.29, 1.18, 39.1], [3.65, 3.05, 38.39], [3.65, 6.8, 38.39], [7.29, 3.05, 38.39], [7.3, 6.8, 38.39], [7.3, 4.93, 37.68], [1.44, 7.05, 37.08], [1.44, 2.8, 37.08], [5.85, 7.05, 37.08], [5.85, 2.8, 37.08], [3.65, 4.93, 37.03], [3.65, 1.18, 36.96], [1.7, 4.93, 35.93], [5.6, 4.93, 35.93], [1.95, 1.18, 35.55], [5.34, 1.18, 35.55], [7.29, 4.93, 34.52], [7.3, 1.18, 34.45], [2.21, 6.55, 34.4], [2.21, 3.3, 34.4], [5.09, 6.55, 34.4], [5.09, 3.3, 34.4], [3.65, 1.18, 33.8], [7.29, 3.05, 33.09], [7.3, 6.8, 33.08], [3.65, 3.05, 33.08], [3.65, 6.8, 33.08], [3.65, 4.93, 32.37], [5.09, 7.05, 31.77], [5.09, 2.8, 31.77], [2.2, 7.05, 31.77], [2.2, 2.8, 31.77], [7.3, 4.93, 31.72], [7.3, 1.18, 31.65], [5.37, 4.93, 30.64], [1.92, 4.9, 30.62], [5.61, 1.19, 30.22], [1.69, 1.18, 30.21], [3.66, 4.9, 29.2], [3.65, 1.14, 28.97], [5.82, 6.57, 29.08], [5.99, 3.3, 29.22], [1.45, 6.55, 29.04], [1.45, 3.26, 29.15], [7.29, 1.15, 28.47], [3.53, 3.13, 27.86], [3.79, 6.66, 27.88], [7.25, 3.02, 27.72], [7.32, 6.84, 27.69], [7.28, 4.92, 27.17], [1.38, 7.02, 26.33], [1.59, 2.81, 26.62], [5.75, 6.96, 26.44], [5.65, 2.81, 26.67], [3.61, 4.89, 26.38], [1.64, 4.92, 25.4], [5.59, 4.92, 25.41], [7.26, 3.77, 24.64]], "largest_force_eV_per_A": 0.07}, "notes_on_the_results": {"warnings": ["Gd₃NbO₇'s bare levels, and so the dipole, are those of its partly filled plane, and may be far from a real surface's. So may the line-up, where the crystals hardly bond.", "The joined cell has rearranged, moving an atom of K in KPrO₂ by 2.4 Å and an atom of O in Gd₃NbO₇ by 1.4 Å, and another search could end elsewhere.", "The crystals have begun to react or mix, and the values include that. These atoms have lost at least half of their shortest bonds to their own crystal, and are bonded to the other: 1 K of KPrO₂ (from O to O)."]}, "run_times": ["structure search with the learned potential PET-MAD and D3 (144 atoms): 242 s on 16 vCPUs (AMD EPYC).", "r²SCAN+rVV10 potentials and edges of a bulk crystal in our DFT code (4 atoms): 7 s on 16 vCPUs (AMD EPYC).", "HSE06 band edges of a bulk crystal in our DFT code (4 atoms): 38 s on 16 vCPUs (AMD EPYC).", "r²SCAN+rVV10 potentials and edges of a bulk crystal in our DFT code (22 atoms): 8 s on 16 vCPUs (AMD EPYC).", "HSE06 band edges of a bulk crystal in our DFT code (22 atoms): 48 s on 60 vCPUs (AMD EPYC).", "r²SCAN+rVV10 relaxation of a slab in our DFT code, 2 runs (88 to 144 atoms): 413 to 1,568 s each on 16 vCPUs (Intel Xeon).", "r²SCAN+rVV10 single point of a slab in our DFT code, 2 runs (88 to 144 atoms): 261 to 930 s each on 16 vCPUs (Intel Xeon).", "r²SCAN+rVV10 relaxation of a slab in our DFT code (56 atoms): 35 s on 16 vCPUs (AMD EPYC).", "r²SCAN+rVV10 single point of a slab in our DFT code (56 atoms): 37 s on 16 vCPUs (AMD EPYC)."]}